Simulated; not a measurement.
{"formula": "Ta2Mo13", "space_group": "P-1", "property": "orbital make-up of the electronic states", "method": {"name": "r²SCAN, with Löwdin's projections of the states", "program": "our DFT code", "known_error": "In our tests on 61 crystals, our DFT code and VASP agreed within 0.05 eV on a centre and 1 point on a share nine times in ten, but another choice of orbitals often changes a share by 10 to 60% of itself, and typically moves a centre by 0.1 eV, or by 0.3 for an early metal's d and 0.7 for a metal's p."}, "notes": ["Our DFT code projects the states on free atoms' orbitals, made orthogonal by Löwdin's method, and our own script averages over energy, so counts and shares are approximate.", "A shell's centre is the mean energy of the middle 80% of its filled states, over all its element's atoms, and its marks are the means around their 10% and 90% points. Its count includes its share of the bonds, so a formally empty shell has one too.", "Energies are from the Fermi level, and states are counted down to −17 eV. A shell may have gaps between its marks, so its centre is a mean and needn't be a level. Weight in a distant band can pull a mark far out, and the centre too.", "Densities of states are of both spins, and are converged to about 5%, except beside narrow peaks and in dips. Those at the Fermi level are averaged over about 0.1 eV, so beside a steep edge they take in its tail.", "The rest of the states lies in shells that aren't named, such as most elements' outer s, or in no orbital, as between the atoms. Most metals' empty p shells aren't projected on, so their neighbours' counts and shares take in part of that weight.", "These states are calculated without spin–orbit coupling, which would split Ta 5d."], "values": {"filled_shells": {"Ta 5d": {"electrons_per_atom": 3.9, "centre_eV": -2.64, "lower_mark_eV": -4.6, "upper_mark_eV": -0.9}, "Mo 4d": {"electrons_per_atom": 5.2, "centre_eV": -2.8, "lower_mark_eV": -4.6, "upper_mark_eV": -1.1}}, "states_at_the_fermi_level_per_eV_per_atom": 0.46, "mean_states_per_eV_per_atom_in_ranges_from_the_fermi_level": {"−1.5 to 0 eV": 0.73, "−0.3 to 0 eV": 0.45, "0 to 0.3 eV": 0.5, "0 to 1.5 eV": 0.81}, "shares_at_the_fermi_level_percent": {"Mo 4d": 75, "Ta 5d": 10, "the rest": 15}, "states_at_the_fermi_level_per_eV_per_atom_of_its_element": {"Ta 5d": 0.34, "Mo 4d": 0.4}}, "structure": {"cell": {"a": 5.255, "b": 7.092, "c": 7.081, "alpha": 66.4, "beta": 82.24, "gamma": 82.27}, "sites": [["Ta", "2i", 0.1328, 0.4666, 0.8009], ["Mo", "1a", 0, 0, 0], ["Mo", "2i", 0.0653, 0.7367, 0.3995], ["Mo", "2i", 0.2037, 0.1956, 0.2024], ["Mo", "2i", 0.2658, 0.9326, 0.5995], ["Mo", "2i", 0.3364, 0.6691, 0.0004], ["Mo", "2i", 0.3969, 0.3986, 0.4023], ["Mo", "2i", 0.4693, 0.1314, 0.7999]], "relaxed_in": "r²SCAN", "starting_structure": "a guess, made by putting other elements into another crystal's structure, and relaxing or resizing it with learned potentials"}, "ground_state": {"method": "r²SCAN", "program": "our DFT code", "energy_above_hull_meV_per_atom": 4, "magnetic_order": "none"}, "notes_on_the_results": {"notes": ["Within 1.5 eV of the Fermi level the density of states, per eV and atom and averaged over about 0.1 eV, is highest (1.70) at the lower end of that range. Within 1.5 eV of the Fermi level it is lowest (0.45) at −0.15 eV."]}, "run_times": {"this_property": ["Our DFT code, r²SCAN single point with density of states (15 atoms, 252 k-points, 1,300-point k-mesh for the density of states): 2.3 min on 16 vCPUs (Intel Xeon)."]}}